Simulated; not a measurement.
{"material": "amorphous Mg₄₅Si₄₀Ta₁₅ oxynitride with 8% N", "family": "silicate, aluminate and oxynitride glasses", "design": {"Al": 0, "Mg": 45, "Sr": 0, "La": 0, "Y": 0, "Sc": 0, "Ta": 15, "Ti": 0, "nitrogen": 8}, "nominal_atomic_percent": {"Mg": 17.56, "Si": 15.61, "Ta": 5.85, "O": 56.1, "N": 4.88}, "method": "One small cell of this glass, which a learned potential quenched from the melt. r²SCAN in the DFT code relaxed the atoms without spin, in a cell whose volume the potential had set, and HSE06 was run on the result. A gap lies between a cell's highest filled and lowest empty levels at Γ, so tail and defect states count. The formation energy is from the elements' crystals and O₂ and N₂ molecules, with no correction. The quench is many orders of magnitude faster than any real melt's, and the glass has no hydrogen or pores, so a deposited film may be denser or lighter. This composition may crystallise, unmix or lose nitrogen when it is really melted.", "check_against_measurements": "None of these values has been checked against measurements.", "atoms_in_the_cell": {"Mg": 14, "N": 3, "O": 46, "Si": 12, "Ta": 5}, "shows_crystalline_order": false, "formation_energy_ev_per_atom": -2.792, "r2scan_gap_ev": 3.345, "hse06_gap_ev": 4.355, "relaxation": {"converged": true, "steps": 8, "energy_change_ev": -0.181, "largest_force_left_ev_per_angstrom": 0.031}, "structure_from_the_learned_potential": {"cubic_cell_side_angstrom": 10.05, "positions_angstrom": {"Mg": [[8.568, 0.918, 0.504], [5.864, 3.144, 7.639], [2.626, 7.072, 5.294], [5.268, 8.325, 7.046], [2.464, 0.004, 4.299], [9.156, 6.267, 0.397], [9.546, 9.664, 2.705], [3.975, 2.504, 5.044], [7.868, 0.35, 7.747], [3.809, 5.192, 2.69], [4.316, 0.601, 9.683], [5.378, 6.281, 0.088], [7.627, 6.104, 7.651], [0.203, 7.959, 7.461]], "N": [[1.176, 6.546, 9.843], [8.251, 1.366, 5.107], [2.468, 1.269, 0.258]], "O": [[0.077, 8.28, 1.489], [4.542, 6.806, 1.833], [6.044, 4.485, 1.261], [6.206, 7.42, 8.537], [5.855, 1.886, 1.693], [2.128, 8.779, 6.25], [0.172, 1.314, 1.786], [9.905, 1.57, 9.194], [2.756, 1.785, 3.381], [4.043, 9.566, 8.04], [0.083, 3.419, 4.215], [1.083, 3.851, 8.492], [8.771, 7.523, 8.833], [2.763, 8.5, 0.941], [9.032, 3.636, 6.437], [7.709, 0.146, 2.082], [7.651, 2.253, 8.317], [6.541, 9.75, 6.418], [1.891, 1.028, 7.681], [3.882, 5.533, 9.081], [5.799, 2.222, 5.884], [5.014, 9.477, 1.643], [7.629, 3.761, 4.032], [3.856, 4.167, 6.065], [8.507, 4.821, 9.04], [4.547, 6.824, 5.899], [5.296, 4.983, 4.054], [7.392, 9.682, 9.5], [3.718, 3.523, 1.595], [3.526, 0.78, 5.721], [9.483, 9.725, 6.843], [0.556, 0.214, 4.341], [8.608, 8.854, 4.432], [3.264, 8.437, 3.55], [5.842, 0.471, 3.932], [6.281, 4.948, 6.759], [8.827, 5.193, 2.13], [1.002, 9.214, 9.238], [7.207, 7.096, 0.779], [2.23, 5.551, 3.751], [1.601, 6.379, 7.003], [8.666, 6.972, 6.293], [7.316, 6.701, 3.9], [5.057, 2.576, 9.422], [1.144, 4.031, 1.685], [9.931, 6.579, 4.079]], "Si": [[2.904, 10.022, 6.95], [5.012, 5.254, 5.749], [1.261, 8.111, 0.425], [5.116, 3.113, 0.898], [8.726, 2.996, 4.966], [3.897, 8.27, 2.091], [1.324, 0.794, 9.166], [9.35, 0.035, 5.299], [7.398, 8.056, 9.526], [6.163, 0.42, 2.351], [6.543, 0.918, 5.342], [8.608, 7.251, 4.737]], "Ta": [[1.852, 2.21, 1.796], [7.024, 5.127, 2.906], [9.26, 3.322, 8.284], [2.087, 5.495, 8.572], [0.519, 4.959, 3.23]]}}, "structure_relaxed_by_dft": {"cubic_cell_side_angstrom": 10.05, "positions_angstrom": {"Mg": [[8.645, 0.804, 0.523], [5.887, 3.143, 7.628], [2.631, 7.048, 5.327], [5.258, 8.32, 7.031], [2.458, 10.016, 4.305], [9.161, 6.269, 0.404], [9.538, 9.661, 2.747], [3.935, 2.473, 5.052], [7.877, 0.332, 7.76], [3.834, 5.222, 2.665], [4.288, 0.634, 9.671], [5.352, 6.301, 0.055], [7.625, 6.081, 7.594], [0.24, 7.939, 7.455]], "N": [[1.194, 6.555, 9.926], [8.252, 1.379, 5.157], [2.465, 1.34, 0.192]], "O": [[0.018, 8.294, 1.488], [4.487, 6.839, 1.769], [6.051, 4.508, 1.263], [6.222, 7.409, 8.51], [5.803, 1.92, 1.78], [2.098, 8.763, 6.257], [0.198, 1.265, 1.794], [9.868, 1.574, 9.188], [2.808, 1.697, 3.301], [4.015, 9.561, 8.048], [0.108, 3.404, 4.221], [1.042, 3.853, 8.533], [8.791, 7.455, 8.816], [2.713, 8.606, 1.004], [9.015, 3.721, 6.413], [7.696, 0.176, 2.087], [7.646, 2.239, 8.219], [6.529, 9.773, 6.45], [1.85, 1.023, 7.635], [3.877, 5.513, 9.05], [5.774, 2.246, 5.865], [5.006, 9.504, 1.664], [7.637, 3.773, 4.032], [3.826, 4.189, 5.949], [8.46, 4.783, 9.039], [4.548, 6.815, 5.895], [5.355, 5.039, 4.019], [7.448, 9.63, 9.501], [3.705, 3.561, 1.584], [3.528, 0.74, 5.72], [9.465, 9.685, 6.857], [0.559, 0.255, 4.369], [8.629, 8.861, 4.432], [3.274, 8.408, 3.583], [5.861, 0.438, 3.967], [6.253, 4.937, 6.739], [8.852, 5.206, 2.159], [0.98, 9.24, 9.258], [7.209, 7.061, 0.755], [2.257, 5.54, 3.75], [1.63, 6.372, 7.07], [8.675, 6.971, 6.268], [7.36, 6.705, 3.879], [5.108, 2.579, 9.453], [1.139, 4.012, 1.7], [9.986, 6.588, 4.09]], "Si": [[2.879, 10.005, 6.95], [5.005, 5.256, 5.721], [1.244, 8.145, 0.458], [5.115, 3.134, 0.925], [8.74, 3.002, 4.971], [3.878, 8.3, 2.105], [1.304, 0.826, 9.137], [9.355, 0.04, 5.322], [7.423, 8.008, 9.497], [6.151, 0.442, 2.382], [6.534, 0.93, 5.369], [8.649, 7.255, 4.719]], "Ta": [[1.851, 2.187, 1.782], [7.048, 5.138, 2.898], [9.233, 3.323, 8.253], [2.076, 5.484, 8.632], [0.561, 4.95, 3.238]]}}, "run_times": ["a learned potential's quench at 7 K/ps in LAMMPS, 4 melts to a run, 4 runs (397 to 400 atoms): 2,843 to 4,220 s each on 4 vCPUs (AMD EPYC, Intel Xeon).", "a learned potential's quench of 6 small cells in LAMMPS (79 atoms): 208 s on 4 vCPUs (AMD EPYC).", "r²SCAN relaxation, 6 runs (79 to 82 atoms): 35 to 83 s each on 16 vCPUs (Intel Xeon).", "r²SCAN single point, 6 runs (79 to 82 atoms): 5 to 14 s each on 16 vCPUs (AMD EPYC, Intel Xeon).", "HSE06 single point, 6 runs (79 to 82 atoms): 20 to 41 s each on 16 vCPUs (Intel Xeon)."]}